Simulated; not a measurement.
{"formula": "La6SiSb2S3", "space_group": "C2/m", "property": "orbital make-up of the electronic states", "method": {"name": "r²SCAN+rVV10, with Löwdin's projections of the states", "program": "our DFT code", "known_error": "In our tests on 61 crystals, our DFT code and VASP agreed within 0.05 eV on a centre and 1 point on a share nine times in ten, but another choice of orbitals often changes a share by 10 to 60% of itself, and typically moves a centre by 0.1 eV, or by 0.3 for an early metal's d and 0.7 for a metal's p."}, "notes": ["Our DFT code projects the states on free atoms' orbitals, made orthogonal by Löwdin's method, and our own script averages over energy, so counts and shares are approximate.", "A shell's centre is the mean energy of the middle 80% of its filled states, over all its element's atoms, and its marks are the means around their 10% and 90% points. Its count includes its share of the bonds, so a formally empty shell has one too.", "Energies are from the Fermi level, and states are counted down to −12 eV, or −17 for La 5d, Si 3p, Sb 5s, Sb 5p and S 3p. A shell may have gaps between its marks, so its centre is a mean and needn't be a level. Weight in a distant band can pull a mark far out, and the centre too.", "Densities of states are of both spins, and are converged to about 5%, except beside narrow peaks and in dips. Those at the Fermi level are averaged over about 0.1 eV, so beside a steep edge they take in its tail.", "The rest of the states lies in shells that aren't named, such as most elements' outer s, or in no orbital, as between the atoms. Most metals' empty p shells aren't projected on, so their neighbours' counts and shares take in part of that weight.", "The d shell of La is wide enough to take in part of the neighbours' states, so its weight in the filled states and at the Fermi level can be too high.", "The f shell of La is empty in the free atom, so its count is mixed in from other states, and its weight in the filled states and at the Fermi level depends much on the projection.", "These states are calculated without spin–orbit coupling, which would split Sb 5p."], "values": {"filled_shells": {"La 5d": {"electrons_per_atom": 2.0, "centre_eV": null, "lower_mark_eV": null, "upper_mark_eV": -0.6}, "La 4f": {"electrons_per_atom": 0.2, "centre_eV": -2.04, "lower_mark_eV": -4.6, "upper_mark_eV": -0.3}, "Si 3p": {"electrons_per_atom": 3.0, "centre_eV": -1.24, "lower_mark_eV": -1.9, "upper_mark_eV": -0.8}, "Sb 5s": {"electrons_per_atom": 1.4, "centre_eV": -9.03, "lower_mark_eV": -9.2, "upper_mark_eV": -8.7}, "Sb 5p": {"electrons_per_atom": 3.6, "centre_eV": -2.19, "lower_mark_eV": -3.0, "upper_mark_eV": -1.5}, "S 3p": {"electrons_per_atom": 4.6, "centre_eV": -4.27, "lower_mark_eV": -4.7, "upper_mark_eV": -3.4}}, "states_at_the_fermi_level_per_eV_per_atom": 0.36, "mean_states_per_eV_per_atom_in_ranges_from_the_fermi_level": {"−1.5 to 0 eV": 0.45, "−0.3 to 0 eV": 0.31, "0 to 0.3 eV": 0.39, "0 to 1.5 eV": 0.7}, "shares_at_the_fermi_level_percent": {"La 5d": 73, "La 4f": 11, "Sb 5p": 5, "Si 3p": 3, "S 3p": 3, "the rest": 5}, "states_at_the_fermi_level_per_eV_per_atom_of_its_element": {"La 5d": 0.53, "La 4f": 0.083, "Si 3p": 0.15, "Sb 5s": 0.001, "Sb 5p": 0.1, "S 3p": 0.048}}, "structure": {"cell": {"a": 18.92, "b": 4.377, "c": 8.692, "beta": 102.17}, "sites": [["La", "4i", 0.1643, 0, 0.0696], ["La", "4i", 0.1609, 0, 0.5945], ["La", "4i", 0.5036, 0, 0.7568], ["Si", "2a", 0, 0, 0], ["Sb", "4i", 0.3324, 0, 0.6649], ["S", "2c", 0, 0, 0.5], ["S", "4i", 0.3325, 0, 0.166]], "relaxed_in": "r²SCAN+rVV10", "starting_structure": "a guess, made by putting other elements into a known structure and scaling its cell"}, "ground_state": {"method": "r²SCAN+rVV10", "program": "our DFT code", "energy_above_hull_meV_per_atom": 56, "magnetic_order": "none"}, "notes_on_the_results": {"notes": ["Part of La 5d lies far down, among the s bands, which pull its lower mark down to −7.8 eV, and can pull its centre too, which comes out at −2.76 eV, so neither is given as a value.", "Within 1.5 eV of the Fermi level the density of states, per eV and atom and averaged over about 0.1 eV, is highest (1.32) at the upper end of that range. Within 1.5 eV of the Fermi level it is lowest (0.13) at −0.65 eV."]}, "run_times": {"this_property": ["Our DFT code, r²SCAN+rVV10 single point with density of states (12 atoms, 320 k-points, 2,048-point k-mesh for the density of states): 1.8 min on 16 vCPUs (AMD EPYC)."]}}